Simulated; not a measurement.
{"series": "Adsorption of SiH4 on monoclinic ZrO₂(001)", "what_changes": "how the surface is ended", "about": "These values are gathered from the members' own records, and the series may have further members that aren't given here. A pair of members is compared in the methods that have both. The methods disagree on it if two put it in opposite orders, each by more than any stated margin, and it's otherwise too close to tell if one is within that margin. Signs are counted likewise. A percentage is null where the mean size is within the margin. Agreement between methods doesn't show that they're right.", "quantities": [{"quantity": "adsorption energy, in eV", "methods_and_checks": ["Plane-wave PAW DFT, with one adsorbate in a periodic slab's cell. A learned potential proposed the poses, r²SCAN+rVV10 relaxed the best, and the other functionals took its lowest structure, which they relaxed again on metals and left as it was elsewhere, so another form may be lower in them. Each value is for the lowest structure found in which the adsorbate stays whole, counted from the clean slab and the free adsorbate, and is negative for binding. A member that reacted in every start, or in effect in its lowest structure, is missing. Reactions weren't searched for and no barrier was calculated, so a member with no remark on a lower product may be only metastable too. Members can also differ in their cell, as each one's coverage shows, and unlike surfaces in their slab's thickness and in how fully they're ended."], "members": [{"member": "bare monoclinic ZrO₂(001)", "note": "0.9 per nm²; Si bonded to the surface's O at 1.67 Å, with 1 Zr–O bond of the slab opened; counted from a metastable form of the clean slab; the search also met a lower product of a reaction, at -1.82 eV in r²SCAN+rVV10; its class is unchecked against measurements", "r²SCAN+rVV10": -1.55, "rev-vdW-DF2": -1.2, "RPBE-D3": -0.93, "HSE06-D3": -1.76, "ωB97M-V": -1.52}, {"member": "fluorinated monoclinic ZrO₂(001), with 7.5 bridging F per nm²", "note": "0.9 per nm²; H bonded to the surface's Zr at 2.35 Å; its class is unchecked against measurements", "r²SCAN+rVV10": -0.42, "rev-vdW-DF2": -0.34, "RPBE-D3": -0.33, "HSE06-D3": -0.48, "ωB97M-V": -0.45}, {"member": "hydroxylated monoclinic ZrO₂(001), with 7.5 bridging OH per nm²", "note": "0.9 per nm²; no bond to the surface; its class is unchecked against measurements", "r²SCAN+rVV10": -0.33, "rev-vdW-DF2": -0.26, "RPBE-D3": -0.33, "HSE06-D3": -0.4, "ωB97M-V": -0.36}], "agreement": {"margin": 0.05, "all methods": {"on_each_member's_sign": {"agree": 3, "disagree": 0}, "on_each_pair's_order": {"agree": 2, "disagree": 0, "too_close_to_tell": 1}}, "rev-vdW-DF2 against r²SCAN+rVV10": {"on_each_member's_sign": {"agree": 3, "disagree": 0}, "on_each_pair's_order": {"agree": 3, "disagree": 0}, "mean_difference": 0.167, "mean_absolute_difference_as_percent_of_the_mean_size": 21.7, "mean_absolute_difference_in_changes_between_members_as_percent_of_their_mean_size": 23.0}, "RPBE-D3 against r²SCAN+rVV10": {"on_each_member's_sign": {"agree": 3, "disagree": 0}, "on_each_pair's_order": {"agree": 2, "disagree": 0, "too_close_to_tell": 1}, "mean_difference": 0.237, "mean_absolute_difference_as_percent_of_the_mean_size": 30.9, "mean_absolute_difference_in_changes_between_members_as_percent_of_their_mean_size": 50.8}, "HSE06-D3 against r²SCAN+rVV10": {"on_each_member's_sign": {"agree": 3, "disagree": 0}, "on_each_pair's_order": {"agree": 3, "disagree": 0}, "mean_difference": -0.113, "mean_absolute_difference_as_percent_of_the_mean_size": 14.8, "mean_absolute_difference_in_changes_between_members_as_percent_of_their_mean_size": 12.3}, "ωB97M-V against r²SCAN+rVV10": {"on_each_member's_sign": {"agree": 3, "disagree": 0}, "on_each_pair's_order": {"agree": 3, "disagree": 0}, "mean_difference": -0.01, "mean_absolute_difference_as_percent_of_the_mean_size": 3.9, "mean_absolute_difference_in_changes_between_members_as_percent_of_their_mean_size": 4.9}}}]}